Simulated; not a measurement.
{"series": "The size of Bi on a site of Ga in crystals with a gap, at the charge +2", "what_changes": "the host", "about": "These values are gathered from the members' own records, and the series may have further members that aren't given here. A pair of members is compared in the methods that have both. The methods disagree on it if two put it in opposite orders, each by more than any stated margin, and it's otherwise too close to tell if one is within that margin. Signs are counted likewise. A percentage is null where the mean size is within the margin. Agreement between methods doesn't show that they're right.", "quantities": [{"quantity": "the relaxation volume with the Fermi level tied to the conduction band's edge, in Å³", "methods_and_checks": ["Plane-wave PAW DFT, from supercells' stresses, with each method on its own lattice. Against measurements, and as a share of their mean size, HSE06 missed the volumes of 12 dopants in Si, Ge, GaAs and diamond by 20% on average, the pressure shifts of 16 levels in Si, Ge, GaAs and InP by 19%, and the traceless dipoles of 6 defects in Si and diamond by 26%, with every clear sign right. Most of those levels' shifts are largely the band's own. No other host was checked, and so no oxide or nitride."], "members": [{"member": "zinc-blende GaAs", "HSE06": 58.3, "DD-r²SCAN": 57.6, "r²SCAN": 57.4}, {"member": "β-Ga2O3", "HSE06": 25.4, "DD-r²SCAN": 24.5, "r²SCAN": 25.2}], "agreement": {"margin": 0.7, "all methods": {"on_each_member's_sign": {"agree": 2, "disagree": 0}, "on_each_pair's_order": {"agree": 1, "disagree": 0}}, "DD-r²SCAN against HSE06": {"on_each_member's_sign": {"agree": 2, "disagree": 0}, "on_each_pair's_order": {"agree": 1, "disagree": 0}, "mean_difference": -0.8, "mean_absolute_difference_as_percent_of_the_mean_size": 1.9, "mean_absolute_difference_in_changes_between_members_as_percent_of_their_mean_size": 0.6}, "r²SCAN against HSE06": {"on_each_member's_sign": {"agree": 2, "disagree": 0}, "on_each_pair's_order": {"agree": 1, "disagree": 0}, "mean_difference": -0.55, "mean_absolute_difference_as_percent_of_the_mean_size": 1.3, "mean_absolute_difference_in_changes_between_members_as_percent_of_their_mean_size": 2.1}}}]}